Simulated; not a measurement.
{"formula": "K2In2Se3", "space_group": "C2/m", "property": "Bader charges", "method": {"name": "r²SCAN+rVV10, with Bader's analysis of the density", "program": "our DFT code", "known_error": "In our tests on over 100 crystals, our DFT code's and VASP's mean charges of an element differed by 0.01 e in the median, and by about 0.3 e at most, in perchlorates, where our DFT code's match a calculation with all the electrons."}, "notes": ["A Bader charge is not an oxidation state: in a salt it's usually smaller, and in an alloy it also counts how the atoms share the space.", "Our own script averages the atoms' charges, and gives any maximum of the density on a bond between two like atoms of a non-metal or metalloid to those atoms.", "The remaining notes are on the crystal's structure and ground state.", "The gap in r²SCAN+rVV10 is typically 20 to 30% too narrow, by our tests."], "values": {"mean_charges_e": {"K": 0.81, "In": 0.78, "Se": -1.06}, "mean_basin_volumes_Å3": {"K": 22.0, "In": 25.6, "Se": 40.4}}, "structure": {"cell": {"a": 7.339, "b": 12.678, "c": 9.616, "beta": 104.54}, "sites": [["K", "2a", 0, 0, 0], ["K", "2d", 0, 0.5, 0.5], ["K", "4g", 0, 0.3402, 0], ["In", "8j", 0.0486, 0.168, 0.6483], ["Se", "4i", 0.2475, 0, 0.7594], ["Se", "8j", 0.2412, 0.1697, 0.2341]], "relaxed_in": "r²SCAN+rVV10", "starting_structure": "a guess, made by putting other elements into another crystal's structure, and relaxing or resizing it with learned potentials"}, "ground_state": {"method": "r²SCAN+rVV10", "program": "our DFT code", "energy_above_hull_meV_per_atom": 0, "magnetic_order": "none"}, "run_times": {"this_property": ["Our DFT code, r²SCAN+rVV10 single point with Bader charges (14 atoms, 100 k-points): 19 s on 16 vCPUs (Intel Xeon)."]}}